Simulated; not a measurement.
{"reaction": "Ta((CH3)3CN)(N(CH3)2)3 + NH3 → Ta((CH3)3CNH)(N(CH3)2)3(NH2)", "what": "Addition in the gas: the H–NH2 bond of NH3 adds across Ta=(CH3)3CN, with NH2 going to Ta.", "abbreviations": {"(CH3)3CN": "tert-butylimido, bound by N"}, "about": "One reaction of two uncharged molecules in the gas. The first is a precursor for atomic layer or chemical vapour deposition, a fragment of one or the product of its earlier exchanges, and the other a co-reactant, etchant, by-product or radical that it may meet. Such reactions run where doses overlap, and are only analogues of those on a surface. The reaction was listed by rule, so the same pair may react faster in another way, and its molecules may never have been made. Each is taken as a monomer, though some, such as BH3 and many of Al's, dimerise. Formulas show which atoms are joined, and no multiple bonds.", "method": {"program": "PySCF 2.15.1, in Gaussian basis sets with density fitting. Elements beyond Kr have scalar-relativistic core potentials, and lighter ones no relativity.", "search": "The learned potential OrbMol-v2 searched each molecule's shapes, conformers and spins. It sought the path from random guesses with the bonds half made, and by drawing the free molecules together, and followed each saddle down on both sides. Isomers of one complex are taken to interconvert freely.", "structures": "The lowest few forms of each molecule and the lowest path's saddles were relaxed in ωB97X-D3(BJ), in def2-TZVP with def2-SVP on C and H. So were that path's intermediates, and the reactants' complex and the deepest one where the potential binds them by over 34 kJ/mol, in one whole spin. That functional also gave the harmonic vibrations (by finite differences), the dipoles, the Mayer bond orders and the Hirshfeld charges, whose free atoms are spherical, spin-restricted Hartree–Fock ones.", "energies": "Single points on those structures in def2-TZVPD, with no counterpoise correction. ωB97M-V is the main method, and each molecule has the spin that is lowest in it. Open shells are unrestricted, and so is a singlet saddle, pair's complex or molecule with a partly filled d shell, where ωB97X-D3(BJ) finds that lower. Those states were tested for stability only in that functional, from which the others start. The d⁰ molecules of Cr, Ru and Os were tested too, unless a doubt says otherwise, but are taken as open shells only where all four functionals prefer that by 8 kJ/mol or more, since exact exchange favours it. Other singlet molecules are restricted and untested. r²SCAN has no exact exchange, and usually puts barriers too low. Spin–orbit coupling is left out, but for the levels of free O, OH and halogen atoms, which are from separate first-order PBE0 runs in our DFT code.", "thermal_terms": "Ideal gases at 1 bar, of rigid rotors with unscaled harmonic vibrations, each in one conformer. The entropy of modes under about 100 cm⁻¹ is damped by Grimme's formula. All the methods share these terms.", "rates": "Transition-state theory from the free reactants over each saddle, with Eckart's tunnelling. That is in series with their meeting, as hard spheres 5 Å across, and with the products' parting, by detailed balance with such a meeting (or for a single product, with its falling apart at kT/h). They're forward rates, in the limit of high pressure, with any complex in a steady state. An error of 10 kJ/mol changes one eightfold at 300 °C. The shared entropies' error can be tenfold too, and isn't in the spread."}, "known_errors": ["Against measurements on small molecules, ωB97M-V missed three of our five marks. Its reaction enthalpies are off by 7 kJ/mol on average (8%) in 27 cases with no transition metal, which passed, and by 20 (24%) in 14 with one, which missed. Its 16 rates of abstraction are off threefold on average, which passed. Its 12 other rates are off twentyfold, and their changes between like cases by 106%, which missed. The worst are its only two of transition metals: Ti(NMe2)4 with NH3 is ten million times too slow, for no known reason, and Fe(CO)4 with H2, which changes spin, 20,000 times too fast. Its 20 activation energies are off by 7 kJ/mol (42%), which missed. In that order CCSD(T), which lacks that Ti case, is off by 6%, 16%, elevenfold, eightfold and 21%. Four more cases have no calculated rate. Nearly all the rates are of silanes and germanes, and none is of Mo, W, Ru, Rh or Ir, nor of an exchange between centres, a silylation, an addition to an oxo or a transfer of O.", "In 47 random cases with a rate, most of them small, a separate search from other random starts gave one over ten times higher in 1 (2%), by 300,000 times, and over ten times lower in 2.", "DFT refines only the potential's lowest saddle for a stage, unless that fails. "], "molecules": {"Ta((CH3)3CN)(N(CH3)2)3": {"spin": "singlet", "charges_e": ["Ta +0.67"], "dipole_D": 1.52, "symmetry_number": 3}, "NH3": {"spin": "singlet", "reacting_bonds": ["H–N 1.01 Å, order 1.00"], "dipole_D": 1.7, "symmetry_number": 3}, "Ta((CH3)3CNH)(N(CH3)2)3(NH2)": {"spin": "singlet", "reacting_bonds": ["Ta–N 2.02 Å, order 1.21", "H–N 1.01 Å, order 0.94"], "charges_e": ["Ta +0.72"], "dipole_D": 0.46, "symmetry_number": 1}}, "the_parted_bond_in_the_product": "H–N 2.48 Å, order 0.00", "reaction_enthalpy_at_298_K_kJ_mol": {"ωB97M-V": -48.1, "PW6B95-D3(BJ)": -38.1, "PBE0-D3(BJ)": -40.6, "r²SCAN-D4": -47.9, "range": "10.0 kJ/mol, 23% of their mean size", "signs": "agree"}, "of_which_zero_point_kJ_mol": 10.3, "reaction_entropy_at_298_K_J_mol_K": -158.5, "ωB97M-V_reaction_free_energy_at_1_bar_kJ_mol": {"100 °C": 10.8, "200 °C": 25.9, "300 °C": 40.7, "400 °C": 55.2}, "paths": [{"whole_spin": "singlet", "tries": 224, "path": "The lowest found. A lower one may exist.", "stages": [{"saddle_between": "the reactants' complex and the product, by descents on the potential, whose saddle is like this one", "imaginary_mode_cm-1": "1589i", "enthalpy_over_the_free_reactants_at_298_K_kJ_mol": {"ωB97M-V": 52.7, "PW6B95-D3(BJ)": 59.7, "PBE0-D3(BJ)": 48.2, "r²SCAN-D4": 41.4, "range": "18.3 kJ/mol, 36% of their mean size", "signs": "agree"}, "of_which_zero_point_kJ_mol": -3.8, "entropy_at_298_K_J_mol_K": -153.8, "parting": ["H–N 1.34 Å, order 0.40"], "forming": ["Ta–N 2.33 Å, order 0.62", "H–N 1.27 Å, order 0.41"], "other_bonds_between_the_two": ["Ta–H 2.16 Å, order 0.15"], "charge_on_the_first_reactants_atoms_e": 0.08, "structure_Å": "Ta 0.00 0.00 0.00; C -1.07 3.27 -1.17; H -0.35 3.42 -0.35; H -1.29 4.25 -1.63; H -2.01 2.87 -0.73; C -0.52 2.28 -2.20; C 0.80 2.83 -2.77; H 1.22 2.12 -3.50; H 1.54 2.96 -1.96; H 0.65 3.79 -3.28; C -1.53 2.09 -3.33; H -2.48 1.69 -2.93; H -1.75 3.04 -3.84; H -1.15 1.37 -4.07; N -0.26 1.00 -1.58; C 3.01 -0.34 -0.54; H 2.67 0.10 -1.49; H 3.42 -1.34 -0.76; H 3.84 0.28 -0.15; N 1.91 -0.41 0.41; C 2.32 -0.94 1.69; H 2.70 -1.97 1.61; H 3.12 -0.32 2.15; H 1.47 -0.94 2.40; C -1.64 -1.73 1.84; H -2.57 -1.44 2.39; H -0.79 -1.42 2.47; H -1.63 -2.83 1.76; N -1.58 -1.08 0.55; C -2.71 -1.43 -0.30; H -2.75 -2.52 -0.50; H -2.64 -0.90 -1.26; H -3.67 -1.14 0.17; C -1.45 1.70 2.12; H -1.41 1.59 3.23; H -1.70 2.76 1.91; H -2.27 1.07 1.74; N -0.19 1.32 1.51; C 0.89 2.15 2.02; H 1.00 2.05 3.12; H 0.71 3.22 1.81; H 1.85 1.87 1.55; N 0.21 -1.40 -1.85; H -0.05 -0.12 -2.15; H 1.11 -1.80 -2.10; H -0.50 -2.10 -2.04"}], "lowest_complexes_found": [{"what": "the reactants' complex", "enthalpy_over_the_free_reactants_at_298_K_kJ_mol": {"ωB97M-V": -28.1, "PW6B95-D3(BJ)": -24.0, "PBE0-D3(BJ)": -26.8, "r²SCAN-D4": -29.0, "range": "5.0 kJ/mol, 19% of their mean size", "signs": "agree"}, "entropy_at_298_K_J_mol_K": -130.1, "parting": ["H–N 1.01 Å, order 0.97"], "forming": ["Ta–N 2.44 Å, order 0.32", "H–N 2.77 Å, order 0.00"], "charge_on_the_first_reactants_atoms_e": -0.22}]}], "rates": {"°C": [100, 200, 300, 400], "log10_rate_constant_cm3_per_molecule_and_s": {"ωB97M-V": [-20.9, -19.5, -18.5, -17.7], "PW6B95-D3(BJ)": [-21.9, -20.3, -19.1, -18.2], "PBE0-D3(BJ)": [-20.3, -19.0, -18.1, -17.3], "r²SCAN-D4": [-19.4, -18.3, -17.5, -16.8], "range": [2.5, 2.0, 1.6, 1.4]}, "ωB97M-V_log10_chance_per_collision": [-11.7, -10.3, -9.3, -8.5], "ωB97M-V_limited_at_300_°C_by": "a saddle", "ωB97M-V_tunnelling_factor_at_the_highest_saddle": [7.2, 3.1, 2.1, 1.7]}, "doubts": ["A single product has to lose its energy in collisions, so at a reactor's low pressure the rate can be far lower, or the product may fall apart in another way."], "run_times": ["search over shapes, conformers and spins, with the learned potential OrbMol-v2, 2 runs (42 to 46 atoms): 234 to 255 s each on 16 vCPUs (AMD EPYC, Intel Xeon).", "ωB97X-D3(BJ) relaxations and vibrations, and single points in four functionals, in PySCF, 2 runs (42 to 46 atoms): 6,239 to 7,751 s each on 32 vCPUs (AMD EPYC).", "search over shapes, conformers and spins, with the learned potential OrbMol-v2 (4 atoms): 12 s on 4 vCPUs (AMD EPYC).", "ωB97X-D3(BJ) relaxations and vibrations, and single points in four functionals, in PySCF (4 atoms): 16 s on 4 vCPUs (AMD EPYC).", "search for a reaction's path, with the learned potential OrbMol-v2 (46 atoms): 3,317 s on 16 vCPUs (AMD EPYC).", "ωB97X-D3(BJ) saddle search and vibrations, and single points in four functionals, in PySCF (46 atoms): 9,558 s on 32 vCPUs (AMD EPYC).", "ωB97X-D3(BJ) relaxation of a complex, its vibrations, and single points in four functionals, in PySCF (46 atoms): 9,065 s on 32 vCPUs (AMD EPYC).", "search for a reaction's path, with the learned potential OrbMol-v2 (46 atoms): 2,486 s on 32 vCPUs (AMD EPYC)."]}